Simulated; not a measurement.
{"film": "amorphous InGaZnO₄ of low density (4.75 g/cm³)", "defect": "an oxygen vacancy", "series": "Oxygen vacancies in amorphous InGaZnO₄ of low density (4.75 g/cm³), from site to site", "method": "Plane-wave PAW DFT in our DFT code, at the one k-point (¼, ¼, ¼) and at the film's own fixed lattice. r²SCAN found the structures, with the middle of a smooth cutoff at 330 eV in the searches and then at 540 eV. HSE06, DD-PBE0 and HISS are single points at those structures, at 510 eV. DD-PBE0 has 1/ε∞ = 0.337 of exact exchange, by the film's calculated ε∞, and HISS is a double range-separated hybrid. An even number of electrons was relaxed without spin, and then tested for a lower magnetic state in r²SCAN, but in the hybrids only at saddles with a narrow gap. \"HSE06, relaxed\" is no single point, but has each structure converged again in HSE06. At each charge DFT relaxed starting structures about the site, and for a full shell that stayed there a learned potential proposed more. The lowest form at the site was taken, which needn't be the lowest in the cell. Where hops were searched, it then settled, step by step, into any lower minimum that it reaches with its electrons kept, either over less than 0.2 eV or, if that minimum is no hop away, by a way no higher than its lowest hop. Values are for the settled form unless they say otherwise. A vacancy lies at that O site of the perfect film which is left over when all O are matched to those by the least movement, so it can move while trapped electrons stay on some of the same metals. An ionised one often settles at another site, and its main level then includes that move. Annealing, which wasn't done, would let an ionised one find lower sites and the glass close up further about it, and so raise its levels. A hop moves an O or H by over 1.5 Å to another site, or changes what an H is bonded to. It keeps any trapped electrons at every minimum and saddle on its way, and in r²SCAN has a barrier back of at least 0.15 eV. Its barrier is r²SCAN's highest saddle over the start, with no zero-point energy or correction for images. Where it has several, those within 0.1 eV of that one were tested too, and some lower ones, as where its prefactor is large. Its rate adds the waiting time over any of them that lengthens the wait by a quarter or more in some method. An untested one may still be the slowest. A rate is along that one way, and counts no time in any minimum but the start. A hop's end may fall further. A single hop may be undone, so these aren't the activation energies of diffusion. Climbing-image nudged elastic bands (NEBs) ran towards the likeliest neighbouring minima. A saddle was sought at each hump, and any that converged was relaxed down both sides, until saddles, or NEBs with no hump, joined the two ends, or a few rounds had run. The lowest hops found are given, with each sort of end in turn. Rates are from harmonic transition-state theory with quantum modes and no thermal expansion, times Skodje and Truhlar's tunnelling factor for a parabolic barrier. A prefactor is one saddle's rate divided by exp(−barrier/kT), so it includes the zero-point energy, which the barrier leaves out. Every method's rate has r²SCAN's prefactor, in which any other mode within 15 cm⁻¹ of zero counts as 15. The modes are the whole cell's, at the lower cutoff. Structures and charges are r²SCAN's. In, Ga and Zn count as bonded to O within 2.65, 2.35 and 2.5 Å, and to H within 2.45, 2.2 and 2.25. A bond to O is broken or made if it passes that by 0.15 Å on both sides. Coordinates are in Å from the O, the vacant site, the H or the middle of two H.", "film's_making": "The film is modelled by 8 cubic, periodic and stoichiometric cells of 168 atoms, with no surface and no hydrogen of their own. A learned potential cooled each from a melt, at 10 K/ps from 1,900 to 700 K, in a swollen box that it then released, which left it less dense, with wider voids. r²SCAN relaxed the cells to zero pressure, though a cube keeps a shear stress of about 1 GPa, and aged them: it put a vacancy (neutral, and +2) or a proton at each O, or a hydride beside each metal atom, relaxed, undid that and relaxed again, and kept any form that was over 0.04 eV lower with no O–O or metal–metal bond. A wider search can still find lower ones. A sputtered or ALD film isn't made so, and its structure may differ.", "known_errors": "At 34 sites r²SCAN's search was repeated with twice the effort and another seed. Of their 50 lowest barriers, 37 stayed within 0.05 eV. The rest moved by a median of 24%, and three several-fold, mostly as the defect began in another form. At the full cutoff and with opposite finite differences, 12 hops' r²SCAN prefactors moved by 0.08 of a decade (root mean square; 20%), but the harmonic approximation itself wasn't tested. Converged again in cells eight times as large, in r²SCAN at the lower cutoff, 61 barriers moved by 0.10 eV (root mean square; 12% of their mean), and most where the defect rearranges the film widely. Nine more had saddles whose filled level lay over r²SCAN's conduction edge or within 0.3 eV of it, and at least four of those ionised. Even with their electrons kept at the defect, the nine fell by 25% on average (17% in HSE06 at those structures), and two by over 75%. At the same structures, 31 r²SCAN barriers differed in VASP by 0.05 eV (root mean square; 6%). Against the RPA at the same structures, 36 barriers of defects with H were on average 12% lower in r²SCAN, and 7 to 8% in HSE06 and DD-PBE0, while HISS's scattered by 12%. For 24 of bare vacancies, the root mean square difference was 5% in HSE06 and DD-PBE0, 10% in r²SCAN and 14% in HISS. ", "lab_check": "We found no measured barrier or rate that is known to be this defect's, so these values are unchecked. Models of films' anneals and transistors' drift that were built on like calculations have missed their tests against measurements.", "cell": {"atoms": "In24 Ga24 Zn24 O96", "side_Å": 13.77, "film's_density_g/cm³": 4.75}, "site": "cell 5, site 161 (In2Ga), an O that was chosen at random, apart from its cell's others", "charges": [{"charge": "+2", "start": {"vacant_O_site_in_the_perfect_film": {"its_metals_(and_how_many_O_each_has)": "Ga at 1.82 Å (4 O), In at 2.07 Å (5 O), In at 2.17 Å (5 O)", "Bader_charge_e": -1.3, "electron's_potential_energy_over_the_mean_at_O_eV": 0.21}}, "search": "8 relaxations at neighbouring places, 24 NEBs and 30 saddles", "hops": [{"hop": "the vacancy moves", "saddles_on_the_way": 2, "at_the_highest": "a rearrangement on the way", "film's_change": {"furthest_move": "O by 2.12 Å", "move_over_0.5_Å": "10 O, 3 Ga, 1 In and 2 Zn", "bonds_broken": "3 In–O, 1 Ga–O and 1 Zn–O", "bonds_made": "1 In–O, 1 Ga–O and 2 Zn–O"}, "saddle": {"its_unstable_mode_moves_most": "Ga", "moving_O's_metals": "Ga at 1.78 Å (3 O), Ga at 1.83 Å (4 O)", "atoms_within_3.5_Å_of_the_moving_O_xyz": "O 0.00 0.00 0.00; Ga 0.28 1.75 -0.16; Ga -0.47 -0.76 -1.59; Zn -1.06 -2.08 1.12; O -1.68 -2.07 -1.11; O -1.23 2.65 -0.48; O 0.68 -2.24 1.90; O -1.73 0.26 -2.51; O 0.91 -1.10 -2.72; O 1.82 2.48 0.28; O -1.66 -0.93 2.72", "imaginary_wavenumber_cm⁻¹": 22}, "end": {"metals_about_the_emptied_site": "InGa2"}, "end_over_the_start_eV": {"r²SCAN": -0.71, "HSE06": -0.81, "DD-PBE0": -0.89, "HISS": -0.97, "HSE06, relaxed": -0.8}, "barrier_eV": {"r²SCAN": 0.23, "HSE06": 0.15, "DD-PBE0": 0.07, "HISS": 0.05, "HSE06, relaxed": 0.15}, "barrier's_range_across_methods": {"eV": 0.17, "percent_of_their_mean": 133}, "zero-point_change_eV": 0.04, "other_saddles_that_slow_it": [{"over_r²SCAN's_highest_eV": {"r²SCAN": -0.07, "HSE06": 0.01, "DD-PBE0": 0.08, "HISS": 0.13}, "imaginary_wavenumber_cm⁻¹": 45, "zero-point_change_eV": 0.0, "prefactor_THz": {"100 °C": 1.2, "250 °C": 1.2, "400 °C": 1.2}}], "rates": {"100 °C": {"prefactor_THz": 0.56, "log10_of_the_rate_per_second": {"r²SCAN": 8.7, "HSE06": 9.5, "DD-PBE0": 9.9, "HISS": 9.6, "HSE06, relaxed": 9.5}, "range_in_decades": 1.3}, "250 °C": {"prefactor_THz": 0.68, "log10_of_the_rate_per_second": {"r²SCAN": 9.6, "HSE06": 10.1, "DD-PBE0": 10.5, "HISS": 10.3, "HSE06, relaxed": 10.1}, "range_in_decades": 0.9}, "400 °C": {"prefactor_THz": 0.74, "log10_of_the_rate_per_second": {"r²SCAN": 10.1, "HSE06": 10.5, "DD-PBE0": 10.8, "HISS": 10.7, "HSE06, relaxed": 10.5}, "range_in_decades": 0.7}}, "notes": ["Its rates count the other saddle given too, while the barrier and the prefactor beside them are those of r²SCAN's highest alone. A height over it is from single points at both saddles, as the search left them, with spin tested only at a narrow gap. Relaxed HSE06 takes HSE06's."]}, {"hop": "the vacancy moves", "saddles_on_the_way": 2, "film's_change": {"furthest_move": "O by 2.13 Å", "move_over_0.5_Å": "7 O, 2 Ga, 1 Zn and 2 In", "bonds_broken": "2 In–O, 2 Ga–O and 1 Zn–O", "bonds_made": "1 In–O, 2 Ga–O and 1 Zn–O"}, "saddle": {"its_unstable_mode_moves_most": "O", "moving_O's_metals": "Ga at 1.77 Å (3 O), In at 2.05 Å (5 O)", "atoms_within_3.5_Å_of_the_moving_O_xyz": "O 0.00 0.00 0.00; Ga 0.79 1.30 -0.90; In -1.57 0.23 1.30; O -0.78 -1.96 1.90; O -0.39 2.37 -1.68; Zn -0.26 -3.06 0.34; O 2.53 1.64 -0.82; O -2.69 1.87 0.58; Ga 0.14 -1.59 -2.94; O 1.55 -2.89 0.83; O -0.76 0.69 3.22; O 2.40 -0.40 2.51", "imaginary_wavenumber_cm⁻¹": 37}, "end": {"metals_about_the_emptied_site": "Ga2Zn"}, "end_over_the_start_eV": {"r²SCAN": -0.08, "HSE06": -0.2, "DD-PBE0": -0.31, "HISS": -0.38, "HSE06, relaxed": -0.25}, "barrier_eV": {"r²SCAN": 0.59, "HSE06": 0.52, "DD-PBE0": 0.46, "HISS": 0.43}, "barrier's_range_across_methods": {"eV": 0.16, "percent_of_their_mean": 33}, "zero-point_change_eV": 0.03, "rates": {"100 °C": {"prefactor_THz": 2.7, "log10_of_the_rate_per_second": {"r²SCAN": 4.5, "HSE06": 5.4, "DD-PBE0": 6.2, "HISS": 6.7}, "range_in_decades": 2.2}, "250 °C": {"prefactor_THz": 3.3, "log10_of_the_rate_per_second": {"r²SCAN": 6.8, "HSE06": 7.5, "DD-PBE0": 8.1, "HISS": 8.4}, "range_in_decades": 1.6}, "400 °C": {"prefactor_THz": 3.7, "log10_of_the_rate_per_second": {"r²SCAN": 8.2, "HSE06": 8.6, "DD-PBE0": 9.1, "HISS": 9.4}, "range_in_decades": 1.2}}, "notes": ["At the saddle, a run in relaxed HSE06 failed."]}, {"hop": "the vacancy moves", "saddles_on_the_way": 3, "film's_change": {"furthest_move": "O by 1.63 Å", "move_over_0.5_Å": "10 O, 3 Ga, 2 In and 2 Zn", "bonds_broken": "3 In–O, 2 Ga–O and 1 Zn–O", "bonds_made": "1 In–O, 1 Ga–O and 2 Zn–O"}, "saddle": {"its_unstable_mode_moves_most": "O", "moving_O's_metals": "Ga at 1.71 Å (3 O), In at 2.03 Å (5 O)", "atoms_within_3.5_Å_of_the_moving_O_xyz": "O 0.00 0.00 0.00; Ga -1.40 -0.55 -0.80; In 1.38 1.25 0.82; O 2.68 0.81 -0.85; O 0.17 1.63 2.55; O -1.77 -2.32 -1.01; O 0.16 -1.62 2.65; O -2.76 0.49 -1.35; Ga 1.82 1.03 -2.41; O 2.70 -0.04 1.87; In -0.86 0.06 3.29; Ga 1.97 -1.68 2.23", "imaginary_wavenumber_cm⁻¹": 82}, "end": {"metals_about_the_emptied_site": "InGa2"}, "end_over_the_start_eV": {"r²SCAN": 0.41, "HSE06": 0.29, "DD-PBE0": 0.15, "HISS": 0.06, "HSE06, relaxed": 0.3}, "barrier_eV": {"r²SCAN": 0.6, "HSE06": 0.45, "DD-PBE0": 0.28, "HISS": 0.16, "HSE06, relaxed": 0.46}, "barrier's_range_across_methods": {"eV": 0.44, "percent_of_their_mean": 113}, "zero-point_change_eV": 0.08, "other_saddles_that_slow_it": [{"over_r²SCAN's_highest_eV": {"r²SCAN": -0.44, "HSE06": -0.29, "DD-PBE0": -0.12, "HISS": 0.02}, "imaginary_wavenumber_cm⁻¹": 45, "zero-point_change_eV": 0.0, "prefactor_THz": {"100 °C": 1.2, "250 °C": 1.2, "400 °C": 1.2}}], "rates": {"100 °C": {"prefactor_THz": 0.32, "log10_of_the_rate_per_second": {"r²SCAN": 3.4, "HSE06": 5.4, "DD-PBE0": 7.8, "HISS": 9.2, "HSE06, relaxed": 5.3}, "range_in_decades": 5.7}, "250 °C": {"prefactor_THz": 0.51, "log10_of_the_rate_per_second": {"r²SCAN": 5.9, "HSE06": 7.4, "DD-PBE0": 9.0, "HISS": 9.9, "HSE06, relaxed": 7.3}, "range_in_decades": 4.0}, "400 °C": {"prefactor_THz": 0.62, "log10_of_the_rate_per_second": {"r²SCAN": 7.3, "HSE06": 8.4, "DD-PBE0": 9.7, "HISS": 10.3, "HSE06, relaxed": 8.4}, "range_in_decades": 3.0}}, "notes": ["Its rates count the other saddle given too, while the barrier and the prefactor beside them are those of r²SCAN's highest alone. A height over it is from single points at both saddles, as the search left them, with spin tested only at a narrow gap. Relaxed HSE06 takes HSE06's."]}]}, {"charge": "0", "start": {"vacant_O_site_in_the_perfect_film": {"its_metals_(and_how_many_O_each_has)": "Ga at 1.82 Å (4 O), In at 2.07 Å (5 O), In at 2.17 Å (5 O)", "Bader_charge_e": -1.3, "electron's_potential_energy_over_the_mean_at_O_eV": 0.21}, "trapped_electrons": {"of_the_highest_filled_level": "Ga with 3 O has 20% (and gains 0.57 e), In with 4 O has 20% (and gains 0.59 e)", "closest_of_those_metals": "Ga–In at 2.70 Å, against 3.33 in the perfect film"}}, "search": "9 relaxations at neighbouring places, 10 NEBs and 11 saddles", "ionising": "It can give electrons to the conduction band. In r²SCAN the lowest such way found has its top 0.99 eV over the start. That is only an upper bound, and has no rate, since the band lies well over its true edge at this k-point. That way is lower than any hop that was found at this charge, so in r²SCAN it would probably ionise first.", "hops": [{"hop": "the vacancy moves", "saddles_on_the_way": 1, "at_the_highest": "a rearrangement on the way", "film's_change": {"furthest_move": "O by 2.77 Å", "move_over_0.5_Å": "2 O and 1 Ga", "bonds_broken": "1 Ga–O and 1 Zn–O", "bonds_made": "2 In–O and 1 Zn–O"}, "saddle": {"its_unstable_mode_moves_most": "O", "moving_O's_metals": "Ga at 1.88 Å (3 O), Ga at 2.05 Å (4 O), In at 2.15 Å (5 O)", "atoms_within_3.5_Å_of_the_moving_O_xyz": "O 0.00 0.00 0.00; Ga 0.97 1.36 -0.86; Ga 0.28 -0.99 -1.78; In -1.47 0.40 1.52; O -0.34 2.52 -1.33; Zn -0.27 -2.84 0.62; O -0.77 -1.75 2.23; O -0.78 -2.49 -1.47; O -1.03 -0.25 -2.91; O 2.61 1.93 -0.39; O 1.55 -2.70 1.21; O -2.62 2.08 0.90", "imaginary_wavenumber_cm⁻¹": 151}, "end": {"trapped_electrons": {"of_the_highest_filled_level": "Ga with 3 O has 21% (and gains 0.70 e), Ga with 3 O has 17% (and gains 0.52 e)", "closest_of_those_metals": "Ga–Ga at 2.49 Å, against 3.21 in the perfect film"}, "metals_about_the_emptied_site": "Ga2Zn"}, "end_over_the_start_eV": {"r²SCAN": -0.09, "HSE06": 0.07, "DD-PBE0": 0.16, "HISS": 0.2, "HSE06, relaxed": 0.07}, "barrier_eV": {"r²SCAN": 1.57, "HSE06": 1.97, "DD-PBE0": 2.39, "HISS": 2.63, "HSE06, relaxed": 1.99}, "barrier's_range_across_methods": {"eV": 1.05, "percent_of_their_mean": 50}, "zero-point_change_eV": -0.13, "rates": {"100 °C": {"prefactor_THz": 880.0, "log10_of_the_rate_per_second": {"DD-PBE0": -17.3, "HISS": -20.5}, "range_in_decades": 3.2}, "250 °C": {"prefactor_THz": 490.0, "log10_of_the_rate_per_second": {"DD-PBE0": -8.3, "HISS": -10.6}, "range_in_decades": 2.3}, "400 °C": {"prefactor_THz": 380.0, "log10_of_the_rate_per_second": {"DD-PBE0": -3.3, "HISS": -5.1}, "range_in_decades": 1.8}}, "notes": ["At the saddle, in r²SCAN, HSE06 and relaxed HSE06, the highest filled level lies over the conduction edge or within 0.3 eV of it, so in a larger cell the band may take its electrons."]}]}], "note_on_the_runs": "A run of rough relaxations has up to four, with the time of all and the steps of the longest.", "run_times": ["rough r²SCAN relaxations of a search, in our DFT code, 5 runs (167 atoms): 136 to 573 s each on 8 vCPUs (AMD EPYC).", "rough r²SCAN bands, with their saddles and descents, in our DFT code, 34 runs (167 atoms): 191 to 1,838 s each on 8 vCPUs (AMD EPYC).", "r²SCAN saddle search and single point, in our DFT code, 6 runs (167 atoms): 329 to 807 s each on 8 vCPUs (AMD EPYC, Intel Xeon).", "single points in HSE06, DD-PBE0, HISS, with the search for lower states, in our DFT code (167 atoms): 58 s on one H100.", "HSE06 saddle search and single point, in our DFT code (167 atoms): 116 s on one H100.", "r²SCAN relaxation and single point, in our DFT code, 4 runs (167 atoms): 257 to 292 s each on 8 vCPUs (AMD EPYC).", "single points in HSE06, DD-PBE0, HISS, with the search for lower states, in our DFT code, 7 runs (167 atoms): 42 to 221 s each on one H200.", "HSE06 relaxation and single point, in our DFT code, 4 runs (167 atoms): 23 to 34 s each on one H200.", "the whole cell's rough r²SCAN force constants, by finite differences, in our DFT code, 6 runs (167 atoms): 190 to 228 s each on one H200.", "HSE06 saddle search and single point, in our DFT code, 2 runs (167 atoms): 34 to 40 s each on one H200.", "the whole cell's rough r²SCAN force constants, by finite differences, in our DFT code (167 atoms): 200 s on one H100.", "single points in r²SCAN, HSE06, DD-PBE0, HISS, with the search for lower states, in our DFT code, 3 runs (167 atoms): 44 to 63 s each on one H100."]}